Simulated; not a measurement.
{"material": "amorphous Ge₂₅Si₇Te₆₈", "family": "chalcogenide glasses", "design": {"Ge": 25, "As": 0, "Sb": 0, "Si": 7, "Ga": 0, "chalcogens": {"Te": 100}}, "nominal_atomic_percent": {"Ge": 25, "Si": 7, "Te": 68.0}, "method": "One small cell of this glass, which a learned potential quenched from the melt. r²SCAN-D3 in the DFT code relaxed the atoms without spin, in a cell whose volume the potential had set, and HSE06 was run on the result. A gap lies between a cell's highest filled and lowest empty levels at Γ. The gap without tail states leaves about four orbitals per hundred atoms out of each band. The formation energy is from the elements' crystals, with no correction. The quench is many orders of magnitude faster than any real melt's, and the glass has no hydrogen or pores, so a deposited film may be denser or lighter. This composition may crystallise or unmix when it is really melted. In tests r²SCAN-D3 lowered the potential's resting cells by 20 to 75 meV/atom, so the potential's structures are approximate.", "check_against_measurements": "None of these values has been checked against measurements.", "atoms_in_the_cell": {"Ge": 20, "Si": 6, "Te": 55}, "shows_crystalline_order": false, "formation_energy_ev_per_atom": 0.034, "r2scan_gap_ev": 0.594, "r2scan_gap_without_tail_states_ev": 1.003, "hse06_gap_ev": 0.876, "hse06_gap_without_tail_states_ev": 1.355, "relaxation": {"converged": true, "steps": 28, "energy_change_ev": -2.796, "largest_force_left_ev_per_angstrom": 0.045}, "structure_from_the_learned_potential": {"cubic_cell_side_angstrom": 14.145, "positions_angstrom": {"Ge": [[2.668, 11.006, 1.416], [6.109, 9.813, 10.695], [10.525, 12.1, 4.299], [11.882, 7.661, 4.054], [2.354, 0.565, 2.981], [8.123, 8.923, 3.638], [1.489, 8.838, 8.819], [0.935, 10.848, 5.55], [7.469, 9.457, 13.851], [9.841, 13.654, 6.162], [3.075, 12.268, 8.494], [11.812, 7.864, 9.627], [8.767, 2.652, 5.252], [6.749, 5.908, 11.762], [9.708, 12.193, 1.961], [7.776, 13.034, 9.526], [0.91, 1.558, 10.694], [10.411, 5.473, 11.999], [13.543, 12.931, 1.365], [5.27, 1.413, 10.798]], "Si": [[0.264, 5.566, 10.965], [4.192, 4.144, 3.353], [0.532, 5.761, 3.242], [1.449, 0.729, 6.85], [6.248, 5.77, 5.26], [4.227, 10.136, 12.272]], "Te": [[12.842, 4.647, 1.863], [7.815, 12.922, 12.164], [10.975, 3.119, 13.227], [3.894, 4.876, 5.746], [0.628, 2.619, 8.331], [6.864, 11.298, 4.01], [3.792, 8.743, 2.043], [6.667, 1.204, 12.979], [3.878, 0.22, 6.843], [11.05, 1.636, 10.896], [4.906, 4.408, 12.898], [9.32, 8.181, 9.019], [6.365, 5.353, 2.77], [13.079, 12.598, 3.972], [0.064, 7.268, 12.84], [2.056, 10.431, 10.905], [0.235, 8.271, 3.417], [4.02, 7.958, 13.561], [11.124, 1.246, 2.868], [4.348, 12.082, 13.856], [0.716, 1.726, 4.648], [11.187, 13.701, 0.357], [7.421, 0.399, 5.625], [8.445, 4.374, 10.549], [9.856, 9.816, 0.961], [7.002, 1.268, 8.83], [8.12, 6.818, 13.787], [13.14, 14.042, 11.328], [2.412, 4.915, 1.755], [10.992, 6.679, 1.779], [4.712, 1.712, 2.888], [11.771, 5.665, 5.763], [10.379, 9.581, 5.204], [0.344, 12.732, 7.619], [0.288, 10.725, 0.332], [9.005, 3.01, 2.67], [6.05, 11.302, 8.523], [12.258, 5.218, 9.658], [7.953, 4.654, 6.728], [5.595, 7.399, 9.91], [0.349, 5.172, 5.715], [0.872, 3.558, 12.395], [1.057, 0.713, 0.728], [13.228, 9.175, 7.852], [3.089, 9.665, 6.894], [10.143, 12.571, 8.516], [3.052, 14.095, 10.895], [2.006, 6.304, 9.284], [11.117, 1.836, 6.158], [12.073, 8.805, 12.05], [4.28, 3.755, 10.302], [7.265, 13.002, 1.879], [8.728, 9.854, 11.281], [6.488, 8.204, 5.769], [2.863, 12.212, 3.784]]}}, "structure_relaxed_by_dft": {"cubic_cell_side_angstrom": 14.145, "positions_angstrom": {"Ge": [[2.661, 10.894, 1.744], [5.849, 10.133, 11.111], [10.304, 11.831, 4.063], [11.741, 7.393, 4.353], [2.218, 0.433, 3.044], [8.027, 8.671, 3.926], [1.311, 9.117, 9.197], [0.865, 10.884, 5.669], [7.778, 10.275, 12.779], [9.65, 13.734, 5.688], [3.175, 12.283, 8.6], [11.882, 7.937, 10.034], [8.654, 2.718, 4.26], [6.889, 6.435, 11.636], [9.926, 11.337, 1.619], [7.706, 13.442, 9.36], [1.221, 1.577, 10.693], [10.43, 5.502, 12.226], [13.489, 12.527, 1.335], [5.389, 1.873, 10.486]], "Si": [[0.12, 5.664, 11.507], [4.14, 3.9, 3.305], [0.448, 5.719, 3.678], [1.506, 0.72, 6.843], [6.28, 5.626, 5.095], [3.762, 10.343, 12.362]], "Te": [[12.873, 4.276, 2.532], [7.658, 13.508, 12.002], [11.123, 2.993, 13.242], [4.173, 4.346, 5.797], [0.928, 2.677, 8.384], [7.193, 11.256, 4.12], [3.959, 8.666, 2.017], [6.78, 1.99, 12.661], [3.885, 0.024, 6.656], [11.269, 1.381, 10.964], [5.049, 4.818, 12.671], [9.334, 8.242, 9.604], [6.217, 5.157, 2.561], [12.948, 12.633, 3.902], [13.54, 6.717, 13.641], [1.585, 10.897, 11.124], [14.055, 8.152, 3.414], [3.32, 8.11, 13.53], [11.082, 0.775, 2.487], [4.041, 12.18, 14.047], [0.912, 1.926, 4.706], [11.254, 12.962, 0.0], [7.338, 0.443, 4.891], [8.539, 4.901, 10.304], [10.692, 8.965, 1.321], [6.893, 1.542, 8.422], [7.994, 7.732, 13.574], [13.477, 13.969, 11.339], [2.127, 4.779, 2.04], [10.524, 5.782, 2.623], [4.512, 1.566, 2.423], [12.077, 5.6, 6.303], [10.313, 9.398, 5.415], [0.155, 12.849, 7.529], [0.41, 10.342, 0.521], [9.215, 2.707, 1.488], [6.015, 11.465, 8.783], [12.199, 5.243, 10.075], [8.386, 4.661, 6.068], [5.688, 7.868, 9.819], [0.712, 5.436, 6.187], [1.024, 3.51, 12.496], [0.875, 0.445, 0.823], [13.119, 9.282, 8.123], [2.909, 9.614, 7.18], [9.976, 12.877, 8.161], [3.445, 0.15, 10.982], [1.95, 6.731, 10.11], [11.048, 1.844, 5.175], [11.974, 8.863, 12.529], [4.373, 4.199, 10.09], [7.35, 11.547, 1.259], [9.805, 10.678, 10.973], [6.118, 8.006, 5.726], [2.969, 12.212, 4.083]]}}, "run_times": ["a learned potential's quench at 0.5 K/ps in LAMMPS, 4 melts to a run, 4 runs (400 atoms): 4,126 to 4,350 s each on 4 vCPUs (Intel Xeon).", "a learned potential's quench of 6 small cells in LAMMPS (81 atoms): 146 s on 4 vCPUs (Intel Xeon).", "r²SCAN-D3 relaxation, 6 runs (79 to 81 atoms): 162 to 634 s each on 16 vCPUs (AMD EPYC, Intel Xeon).", "r²SCAN-D3 single point, 6 runs (79 to 81 atoms): 9 to 27 s each on 16 vCPUs (AMD EPYC, Intel Xeon).", "HSE06 single point, 6 runs (79 to 81 atoms): 27 to 53 s each on 16 vCPUs (AMD EPYC, Intel Xeon)."]}